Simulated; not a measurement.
{"series": "Sb clusters on bare ZrN(100)", "what_changes": "the number of atoms", "about": "These values are gathered from the members' own records, and the series may have further members that aren't given here. A pair of members is compared in the methods that have both. The methods disagree on it if two put it in opposite orders, each by more than any stated margin, and it's otherwise too close to tell if one is within that margin. Signs are counted likewise. A percentage is null where the mean size is within the margin. Agreement between methods doesn't show that they're right.", "quantities": [{"quantity": "heaped less flat, for the whole cluster (positive if flat is lower), in eV", "methods_and_checks": ["Slab DFT in our DFT code, on the lowest flat and heaped clusters that a search with learned potentials and DFT found. Each semilocal method relaxed those, and any hybrid's or VASP's values are single points. A positive binding is a gain. One that breaks or much stretches a bond of the slab counts as reacted, and is used only where no other was found, or where most clusters react. A cluster is heaped if an atom sits on top of others, or stands over 1.2 Å above one and clearly further from the slab, so an upright one counts. Any other is called flat, and can be tilted, puckered or even three-dimensional. Either may be a saddle. This method missed our own marks against measurements. In r²SCAN+rVV10, dimers' binding on metals had a median error of 47% (0.09 eV; always guessing the measured median gives 34%), too strong in 6 of 14, with the right sign in 10 of 11 changes over 0.1 eV. Lone atoms' binding, nearly all on metals, had a median error of 26% (0.53 eV; always guessing the measured median gives 15%), too strong in 21 of 26, with the right sign in 48 of 62 changes over 0.1 eV. Whether the flat cluster of six is the lower gave the observed wetting in 50 of 59 pairs, and wrongly said 'wets' in 9 and 'does not wet' in 0, while guessing that metals alone are wetted gets 50. No nitride, silica or passivated face was among these. The search can miss a form's lowest cluster, and the slab, its mesh or a sheet's cell can be too small. A search of twice the effort from another seed, on 25 random pairs whose surface mostly stays intact, ended over 0.1 eV lower for 8 of 129 structures and as much higher for 1 (by at most 1.2 eV, or 11% of that one's binding against free atoms). It found 6 forms that the first hadn't, and missed 3. With a denser mesh (and a metal one layer thicker) or a wider sheet, the binding per atom of 12 clusters of four against free atoms moved by at most 0.09 eV (2%). Heaped less flat moved by at most 0.11 eV (10% of its mean size), but for one case whose new search missed the lowest heap, by 2.0 eV."], "members": [{"member": "2 atoms", "note": "Its own record lists doubts.", "r²SCAN+rVV10": 1.52, "RPBE": 1.06, "PBEsol": 1.36}, {"member": "3 atoms", "note": "Its own record lists doubts.", "r²SCAN+rVV10": 1.28, "RPBE": 1.06, "PBEsol": 1.16}, {"member": "4 atoms", "note": "Its own record lists doubts.", "r²SCAN+rVV10": 0.76, "RPBE": 0.82, "PBEsol": 0.66}, {"member": "5 atoms", "note": "Its flat form's atoms differ in height by 0.9 Å, so that form isn't a level layer. Its own record lists doubts.", "r²SCAN+rVV10": 0.78, "RPBE": 0.58, "PBEsol": 0.39}, {"member": "6 atoms", "note": "Its flat form's atoms differ in height by 0.9 Å, so that form isn't a level layer. Its own record lists doubts.", "r²SCAN+rVV10": 0.28, "RPBE": -0.22, "PBEsol": 0.25}], "agreement": {"margin": 0.05, "all methods": {"on_each_member's_sign": {"agree": 4, "disagree": 1}, "on_each_pair's_order": {"agree": 8, "disagree": 0, "too_close_to_tell": 2}}, "RPBE against r²SCAN+rVV10": {"on_each_member's_sign": {"agree": 4, "disagree": 1}, "on_each_pair's_order": {"agree": 8, "disagree": 0, "too_close_to_tell": 2}, "mean_difference": -0.264, "mean_absolute_difference_as_percent_of_the_mean_size": 31.2, "mean_absolute_difference_in_changes_between_members_as_percent_of_their_mean_size": 46.0}, "PBEsol against r²SCAN+rVV10": {"on_each_member's_sign": {"agree": 5, "disagree": 0}, "on_each_pair's_order": {"agree": 9, "disagree": 0, "too_close_to_tell": 1}, "mean_difference": -0.16, "mean_absolute_difference_as_percent_of_the_mean_size": 17.3, "mean_absolute_difference_in_changes_between_members_as_percent_of_their_mean_size": 26.0}}}, {"quantity": "binding of the last atom, against a lone adatom, in eV", "methods_and_checks": ["Slab DFT in our DFT code, on the lowest flat and heaped clusters that a search with learned potentials and DFT found. Each semilocal method relaxed those, and any hybrid's or VASP's values are single points. A positive binding is a gain. One that breaks or much stretches a bond of the slab counts as reacted, and is used only where no other was found, or where most clusters react. A cluster is heaped if an atom sits on top of others, or stands over 1.2 Å above one and clearly further from the slab, so an upright one counts. Any other is called flat, and can be tilted, puckered or even three-dimensional. Either may be a saddle. This method missed our own marks against measurements. In r²SCAN+rVV10, dimers' binding on metals had a median error of 47% (0.09 eV; always guessing the measured median gives 34%), too strong in 6 of 14, with the right sign in 10 of 11 changes over 0.1 eV. Lone atoms' binding, nearly all on metals, had a median error of 26% (0.53 eV; always guessing the measured median gives 15%), too strong in 21 of 26, with the right sign in 48 of 62 changes over 0.1 eV. Whether the flat cluster of six is the lower gave the observed wetting in 50 of 59 pairs, and wrongly said 'wets' in 9 and 'does not wet' in 0, while guessing that metals alone are wetted gets 50. No nitride, silica or passivated face was among these. The search can miss a form's lowest cluster, and the slab, its mesh or a sheet's cell can be too small. A search of twice the effort from another seed, on 25 random pairs whose surface mostly stays intact, ended over 0.1 eV lower for 8 of 129 structures and as much higher for 1 (by at most 1.2 eV, or 11% of that one's binding against free atoms). It found 6 forms that the first hadn't, and missed 3. With a denser mesh (and a metal one layer thicker) or a wider sheet, the binding per atom of 12 clusters of four against free atoms moved by at most 0.09 eV (2%). Heaped less flat moved by at most 0.11 eV (10% of its mean size), but for one case whose new search missed the lowest heap, by 2.0 eV."], "members": [{"member": "2 atoms", "note": "Its own record lists doubts.", "r²SCAN+rVV10": -0.47, "RPBE": -0.18, "PBEsol": -0.71}, {"member": "3 atoms", "note": "Its own record lists doubts.", "r²SCAN+rVV10": -0.15, "RPBE": 0.31, "PBEsol": 0.12}, {"member": "4 atoms", "note": "Its own record lists doubts.", "r²SCAN+rVV10": 0.29, "RPBE": 0.48, "PBEsol": 0.28}, {"member": "5 atoms", "note": "Its flat form's atoms differ in height by 0.9 Å, so that form isn't a level layer. Its own record lists doubts.", "r²SCAN+rVV10": -0.26, "RPBE": -0.3, "PBEsol": -0.18}, {"member": "6 atoms", "note": "Its flat form's atoms differ in height by 0.9 Å, so that form isn't a level layer. Its own record lists doubts.", "r²SCAN+rVV10": -0.26, "RPBE": -0.1, "PBEsol": -0.2}], "agreement": {"margin": 0.05, "all methods": {"on_each_member's_sign": {"agree": 4, "disagree": 1}, "on_each_pair's_order": {"agree": 8, "disagree": 1, "too_close_to_tell": 1}}, "RPBE against r²SCAN+rVV10": {"on_each_member's_sign": {"agree": 4, "disagree": 1}, "on_each_pair's_order": {"agree": 8, "disagree": 1, "too_close_to_tell": 1}, "mean_difference": 0.212, "mean_absolute_difference_as_percent_of_the_mean_size": 79.7, "mean_absolute_difference_in_changes_between_members_as_percent_of_their_mean_size": 69.3}, "PBEsol against r²SCAN+rVV10": {"on_each_member's_sign": {"agree": 4, "disagree": 1}, "on_each_pair's_order": {"agree": 9, "disagree": 0, "too_close_to_tell": 1}, "mean_difference": 0.032, "mean_absolute_difference_as_percent_of_the_mean_size": 46.2, "mean_absolute_difference_in_changes_between_members_as_percent_of_their_mean_size": 68.1}}}]}